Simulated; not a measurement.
{"material": "amorphous Si₈₀Ta₂₀ oxynitride with 10% N", "family": "silicate, aluminate and oxynitride glasses", "design": {"Al": 0, "Mg": 0, "Sr": 0, "La": 0, "Y": 0, "Sc": 0, "Ta": 20, "Ti": 0, "nitrogen": 10}, "nominal_atomic_percent": {"Si": 26.67, "Ta": 6.67, "O": 60.0, "N": 6.67}, "method": "One small cell of this glass, which a learned potential quenched from the melt. r²SCAN in the DFT code relaxed the atoms without spin, in a cell whose volume the potential had set, and HSE06 was run on the result. A gap lies between a cell's highest filled and lowest empty levels at Γ, so tail and defect states count. The formation energy is from the elements' crystals and O₂ and N₂ molecules, with no correction. The quench is many orders of magnitude faster than any real melt's, and the glass has no hydrogen or pores, so a deposited film may be denser or lighter. This composition may crystallise, unmix or lose nitrogen when it is really melted.", "check_against_measurements": "None of these values has been checked against measurements.", "atoms_in_the_cell": {"N": 5, "O": 47, "Si": 21, "Ta": 5}, "shows_crystalline_order": false, "formation_energy_ev_per_atom": -2.691, "r2scan_gap_ev": 3.681, "hse06_gap_ev": 4.682, "relaxation": {"converged": true, "steps": 7, "energy_change_ev": -0.158, "largest_force_left_ev_per_angstrom": 0.037}, "structure_from_the_learned_potential": {"cubic_cell_side_angstrom": 10.56, "positions_angstrom": {"N": [[0.378, 1.285, 5.939], [1.502, 1.908, 8.593], [3.541, 8.824, 1.522], [0.295, 9.917, 3.654], [4.665, 8.367, 4.29]], "O": [[2.812, 0.816, 0.121], [10.304, 2.368, 3.453], [1.616, 6.973, 8.247], [5.152, 5.736, 4.727], [6.143, 4.783, 9.904], [1.309, 8.669, 10.366], [8.328, 1.77, 5.327], [6.439, 4.212, 2.062], [6.824, 7.625, 5.665], [9.847, 3.904, 5.487], [8.282, 8.249, 7.775], [6.003, 0.182, 5.234], [9.048, 6.339, 6.165], [7.793, 6.357, 1.461], [7.876, 8.582, 10.455], [4.429, 1.361, 8.642], [5.69, 0.17, 0.061], [8.053, 5.254, 3.945], [10.531, 6.067, 4.057], [0.087, 2.56, 0.707], [2.784, 10.022, 8.422], [3.624, 5.201, 8.649], [9.01, 8.803, 5.173], [6.18, 8.38, 1.956], [1.081, 4.705, 9.419], [6.654, 10.133, 8.476], [4.714, 6.907, 6.891], [9.612, 2.121, 8.144], [10.526, 10.197, 8.243], [1.251, 8.881, 6.412], [2.544, 5.676, 4.007], [8.743, 4.045, 9.453], [2.739, 6.547, 0.04], [1.378, 7.152, 2.108], [6.824, 2.227, 9.118], [6.07, 7.489, 9.018], [1.007, 4.455, 2.275], [6.409, 2.161, 3.596], [4.774, 2.13, 1.478], [8.064, 0.035, 3.504], [3.212, 0.005, 5.138], [8.827, 8.491, 2.404], [4.238, 3.791, 3.323], [4.427, 6.399, 2.374], [9.01, 4.074, 1.874], [4.641, 0.124, 3.054], [6.679, 4.575, 7.593]], "Si": [[4.079, 5.36, 3.589], [9.359, 5.355, 4.924], [7.17, 3.831, 9.037], [7.795, 5.008, 2.341], [2.24, 7.855, 0.898], [5.481, 3.029, 2.596], [9.843, 2.326, 5.046], [10.4, 3.329, 2.137], [2.246, 5.835, 9.237], [7.187, 1.024, 4.427], [2.869, 1.002, 9.051], [5.309, 7.195, 5.409], [4.661, 10.074, 4.55], [4.696, 8.002, 2.532], [7.224, 8.659, 8.954], [0.259, 1.164, 7.662], [5.923, 0.877, 9.15], [1.226, 5.867, 3.079], [8.314, 7.788, 6.214], [7.665, 7.975, 1.407], [9.233, 9.441, 3.66]], "Ta": [[10.516, 3.189, 9.486], [1.312, 10.247, 5.142], [4.247, 0.263, 1.226], [5.405, 5.818, 8.378], [1.326, 8.864, 8.41]]}}, "structure_relaxed_by_dft": {"cubic_cell_side_angstrom": 10.56, "positions_angstrom": {"N": [[0.36, 1.294, 5.954], [1.478, 1.956, 8.645], [3.574, 8.816, 1.504], [0.284, 9.911, 3.705], [4.727, 8.33, 4.265]], "O": [[2.822, 0.784, 0.139], [10.312, 2.37, 3.452], [1.636, 7.037, 8.259], [5.217, 5.704, 4.664], [6.089, 4.74, 9.914], [1.31, 8.695, 10.396], [8.318, 1.771, 5.298], [6.465, 4.223, 2.084], [6.804, 7.563, 5.775], [9.826, 3.907, 5.473], [8.351, 8.27, 7.78], [6.017, 0.153, 5.225], [9.076, 6.336, 6.187], [7.808, 6.353, 1.417], [7.893, 8.588, 10.433], [4.407, 1.318, 8.637], [5.69, 0.108, 0.035], [8.087, 5.328, 3.931], [0.016, 6.074, 4.09], [0.108, 2.582, 0.709], [2.674, 10.059, 8.407], [3.595, 5.184, 8.676], [8.941, 8.782, 5.136], [6.206, 8.366, 1.927], [1.041, 4.771, 9.411], [6.657, 10.119, 8.446], [4.665, 6.791, 6.849], [9.614, 2.238, 8.125], [10.472, 10.3, 8.319], [1.075, 8.917, 6.46], [2.594, 5.672, 3.997], [8.702, 4.031, 9.516], [2.711, 6.559, 0.049], [1.395, 7.168, 2.139], [6.798, 2.202, 9.114], [6.103, 7.472, 8.973], [1.031, 4.462, 2.289], [6.406, 2.157, 3.593], [4.84, 2.117, 1.435], [8.061, 0.034, 3.466], [3.231, 10.471, 5.137], [8.859, 8.475, 2.379], [4.233, 3.772, 3.267], [4.452, 6.378, 2.329], [9.033, 4.084, 1.885], [4.709, 0.105, 3.04], [6.659, 4.571, 7.618]], "Si": [[4.114, 5.346, 3.549], [9.38, 5.377, 4.928], [7.13, 3.815, 9.061], [7.822, 5.034, 2.345], [2.245, 7.868, 0.923], [5.505, 3.028, 2.582], [9.833, 2.33, 5.04], [10.424, 3.343, 2.152], [2.236, 5.882, 9.224], [7.181, 1.009, 4.411], [2.842, 1.025, 9.074], [5.31, 7.139, 5.403], [4.677, 10.043, 4.53], [4.726, 7.976, 2.508], [7.245, 8.65, 8.931], [0.236, 1.233, 7.682], [5.907, 0.847, 9.131], [1.261, 5.869, 3.098], [8.32, 7.772, 6.22], [7.688, 7.968, 1.385], [9.217, 9.434, 3.646]], "Ta": [[10.499, 3.259, 9.516], [1.296, 10.245, 5.183], [4.274, 0.262, 1.216], [5.378, 5.809, 8.397], [1.218, 8.914, 8.462]]}}, "run_times": ["a learned potential's quench at 7 K/ps in LAMMPS, 4 melts to a run, 4 runs (399 to 402 atoms): 3,984 to 4,121 s each on 4 vCPUs (AMD EPYC).", "a learned potential's quench of 6 small cells in LAMMPS (78 atoms): 296 s on 4 vCPUs (AMD EPYC).", "r²SCAN relaxation, 6 runs (78 to 81 atoms): 50 to 89 s each on 16 vCPUs (AMD EPYC).", "r²SCAN single point, 6 runs (78 to 81 atoms): 8 to 10 s each on 16 vCPUs (AMD EPYC, Intel Xeon).", "HSE06 single point, 6 runs (78 to 81 atoms): 13 to 26 s each on 16 vCPUs (AMD EPYC, Intel Xeon)."]}